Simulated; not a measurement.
{"series": "Local modes of C on a site of B paired with another defect, in bulk hexagonal BN", "what_changes": "the partner, with the pair's charge", "about": "These values are gathered from the members' own records, and the series may have further members that aren't given here. A pair of members is compared in the methods that have both. The methods disagree on it if two put it in opposite orders, each by more than any stated margin, and it's otherwise too close to tell if one is within that margin. Signs are counted likewise. A percentage is null where the mean size is within the margin. Agreement between methods doesn't show that they're right.", "quantities": [{"quantity": "the harmonic wavenumber of the highest local vibrational mode of the defect's light atoms and their neighbours, in cm⁻¹", "methods_and_checks": ["Plane-wave PAW DFT in VASP, by finite displacements, in cells of 64 to 224 sites. Each method relaxes the defect itself, on one fixed lattice. A mode counts as local only outside the host's phonon bands, so a defect with none may still vibrate faster than one whose mode lies in a gap between them. Another method's value is for the mode that is highest in r²SCAN, though it may not be that method's own highest. It's r²SCAN's value times their ratio, which may be from a smaller cell or fewer k-points. A small v is a vacancy. For modes of heavier atoms, r²SCAN passed a check against 45 measured lines in semiconductors, with none in an oxide. It found no mode for one. Its harmonic values of the rest were 2.0% off on average and 9% at worst, and its changes between defects in one host were 8% off, with the right sign in 269 of the 270 that were over 3%. HSE06 was about 2% off, and PBEsol and RPBE 3 to 4% too low."], "members": [{"member": "C_B–v_B(-1)", "note": "In r²SCAN it lies 8% above the host's phonon bands. The light atom with the largest share is C (49%), which is nearest to N at 1.27 Å and N at 1.41 Å.", "r²SCAN": 1662.0, "HSE06": 1691.0, "PBEsol": 1645.0, "RPBE": 1641.0}, {"member": "C_B–v_B(-2)", "note": "In r²SCAN it lies 6% above the host's phonon bands. The light atom with the largest share is C (45%), which is nearest to N at 1.28 Å and N at 1.42 Å.", "r²SCAN": 1639.0, "HSE06": 1668.0, "PBEsol": 1618.0, "RPBE": 1614.0}, {"member": "C_B–v_B(0)", "note": "In r²SCAN it lies 2% above the host's phonon bands, but so near them that the longest longitudinal optical waves, which the cell lacks, may reach it. The light atom with the largest share is C (38%), which is nearest to N at 1.30 Å and N at 1.40 Å.", "r²SCAN": 1568.0, "HSE06": 1599.0, "PBEsol": 1547.0, "RPBE": 1547.0}, {"member": "C_B–v_N(+1)", "note": "In r²SCAN no such mode was found."}, {"member": "C_B–v_N(0)", "note": "In r²SCAN no such mode was found."}, {"member": "Be_B–C_B(-1)", "note": "In r²SCAN no such mode was found."}, {"member": "Be_B–C_B(0)", "note": "In r²SCAN it lies 1% above the host's phonon bands, but so near them that the longest longitudinal optical waves, which the cell lacks, may reach it. The light atom with the largest share is C (36%), which is nearest to N at 1.32 Å and N at 1.38 Å.", "r²SCAN": 1563.0, "HSE06": 1584.0, "PBEsol": 1555.0, "RPBE": 1556.0}, {"member": "C_B–C_B(+1)", "note": "In r²SCAN no such mode was found."}, {"member": "C_B–C_N(+1)", "note": "In r²SCAN no such mode was found."}, {"member": "C_B–C_N(-1)", "note": "In r²SCAN no such mode was found."}, {"member": "C_B–C_N(0)", "note": "In r²SCAN it lies 3% above the host's phonon bands, but so near them that the longest longitudinal optical waves, which the cell lacks, may reach it. The light atom with the largest share is C (38%), which is nearest to C at 1.37 Å and N at 1.41 Å.", "r²SCAN": 1587.0, "HSE06": 1606.0, "PBEsol": 1577.0, "RPBE": 1582.0}, {"member": "C_B–N_B(-1)", "note": "In r²SCAN it lies 3% above the host's phonon bands, but so near them that the longest longitudinal optical waves, which the cell lacks, may reach it. The light atom with the largest share is C (50%), which is nearest to N at 1.28 Å and N at 1.42 Å. Its form may be metastable in r²SCAN.", "r²SCAN": 1592.0, "HSE06": 1638.0, "PBEsol": 1553.0, "RPBE": 1552.0}, {"member": "C_B–N_B(0)", "note": "In r²SCAN it lies 4% above the host's phonon bands, but so near them that the longest longitudinal optical waves, which the cell lacks, may reach it. The light atom with the largest share is C (48%), which is nearest to N at 1.28 Å and N at 1.40 Å.", "r²SCAN": 1609.0, "HSE06": 1651.0, "PBEsol": 1571.0, "RPBE": 1573.0}, {"member": "C_B–O_N(0)", "note": "In r²SCAN no such mode was found."}, {"member": "C_B–Mg_B(+1)", "note": "In r²SCAN it lies 3% above the host's phonon bands, but so near them that the longest longitudinal optical waves, which the cell lacks, may reach it. The light atom with the largest share is C (47%), which is nearest to N at 1.31 Å and N at 1.38 Å.", "r²SCAN": 1582.0, "HSE06": 1606.0, "PBEsol": 1571.0, "RPBE": 1569.0}, {"member": "C_B–Mg_B(0)", "note": "In r²SCAN it lies 3% above the host's phonon bands, but so near them that the longest longitudinal optical waves, which the cell lacks, may reach it. The light atom with the largest share is C (43%), which is nearest to N at 1.30 Å and N at 1.39 Å.", "r²SCAN": 1595.0, "HSE06": 1622.0, "PBEsol": 1584.0, "RPBE": 1583.0}, {"member": "Al_B–C_B(+1)", "note": "In r²SCAN no such mode was found."}, {"member": "Al_B–C_B(-1)", "note": "In r²SCAN it lies 1% above the host's phonon bands, but so near them that the longest longitudinal optical waves, which the cell lacks, may reach it. The light atom with the largest share is C (43%), which is nearest to N at 1.31 Å and N at 1.38 Å. Its name may not fit its structure.", "r²SCAN": 1558.0, "HSE06": 1591.0, "PBEsol": 1541.0, "RPBE": 1540.0}, {"member": "Al_B–C_B(0)", "note": "In r²SCAN no such mode was found."}, {"member": "C_B–Si_B(+1)", "note": "In r²SCAN no such mode was found."}, {"member": "C_B–Si_B(0)", "note": "In r²SCAN no such mode was found."}], "agreement": {"margin": 10.0, "all methods": {"on_each_member's_sign": {"agree": 10, "disagree": 0}, "on_each_pair's_order": {"agree": 30, "disagree": 4, "too_close_to_tell": 11}}, "HSE06 against r²SCAN": {"on_each_member's_sign": {"agree": 10, "disagree": 0}, "on_each_pair's_order": {"agree": 35, "disagree": 0, "too_close_to_tell": 10}, "mean_difference": 30.1, "mean_absolute_difference_as_percent_of_the_mean_size": 1.9, "mean_absolute_difference_in_changes_between_members_as_percent_of_their_mean_size": 26.0}, "PBEsol against r²SCAN": {"on_each_member's_sign": {"agree": 10, "disagree": 0}, "on_each_pair's_order": {"agree": 32, "disagree": 1, "too_close_to_tell": 12}, "mean_difference": -19.3, "mean_absolute_difference_as_percent_of_the_mean_size": 1.2, "mean_absolute_difference_in_changes_between_members_as_percent_of_their_mean_size": 32.3}, "RPBE against r²SCAN": {"on_each_member's_sign": {"agree": 10, "disagree": 0}, "on_each_pair's_order": {"agree": 32, "disagree": 0, "too_close_to_tell": 13}, "mean_difference": -19.8, "mean_absolute_difference_as_percent_of_the_mean_size": 1.2, "mean_absolute_difference_in_changes_between_members_as_percent_of_their_mean_size": 35.5}}}]}